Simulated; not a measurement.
{"series": "added HF, on a rearranged form of hydroxylated tetragonal SrTiO₃(001), SrO-ended, with OH that bridge two Sr and lattice OH", "what_changes": "the coverage", "about": "These values are gathered from the members' own records, and the series may have further members that aren't given here. A pair of members is compared in the methods that have both. The methods disagree on it if two put it in opposite orders, each by more than any stated margin, and it's otherwise too close to tell if one is within that margin. Signs are counted likewise. A percentage is null where the mean size is within the margin. Agreement between methods doesn't show that they're right.", "quantities": [{"quantity": "the mean energy of HF(g) → HF(surface, split or whole), in eV", "methods_and_checks": ["r²SCAN+rVV10, on the lowest structures that a search on learned potentials and DFT's relaxations found. A mean or a change counts from the starting surface. RPBE, rev-vdW-DF2 and HSE06 are single points on the r²SCAN+rVV10 structures and lattice, and of those only rev-vdW-DF2 has dispersion. The cell keeps the untreated lattice, so a modified layer can be strained. Energies have no zero-point, thermal or spin–orbit terms, and none is a barrier. These values haven't been checked against measurements. The starting surface is a rearranged form, which a search with nothing added found below the surface as it was first made."], "members": [{"member": "0.8 per nm², or 1/4 for each (1×1) cell of the unreconstructed face (a tetragonal cell, with twice the cubic one's area)", "note": "Back bonds broken in the cell: 1 (1 of them to the starting surface's bridging OH, NHₓ or F). Added atoms that lie beneath a neighbour, other than H on N, O or a halogen: 0. Still whole: 0 of the 1 HF. New bonds among the surface's own atoms: 1 Sr–O. Formed, and still on the surface: 1 H₂O (1 bonded to an atom of the surface).", "r²SCAN+rVV10": -1.78, "RPBE": -1.32, "rev-vdW-DF2": -1.62, "HSE06": -1.53}, {"member": "1.7 per nm², or 1/2 for each (1×1) cell of the unreconstructed face (a tetragonal cell, with twice the cubic one's area)", "note": "The added atoms lie on the surface, and break none of its back bonds. Still whole: 0 of the 2 HF. New bonds among the surface's own atoms: 1 Sr–O. Formed, and still on the surface: 1 H₂O (1 bonded to an atom of the surface).", "r²SCAN+rVV10": -1.84, "RPBE": -1.29, "rev-vdW-DF2": -1.66, "HSE06": -1.58}, {"member": "3.3 per nm², or 1 for each (1×1) cell of the unreconstructed face (a tetragonal cell, with twice the cubic one's area)", "note": "The added atoms lie on the surface, and break none of its back bonds. Still whole: 0 of the 4 HF. New bonds among the surface's own atoms: 4 Sr–O. Formed, and still on the surface: 4 H₂O (4 bonded to an atom of the surface).", "r²SCAN+rVV10": -1.78, "RPBE": -1.24, "rev-vdW-DF2": -1.59, "HSE06": -1.5}, {"member": "5.0 per nm², or 3/2 for each (1×1) cell of the unreconstructed face (a tetragonal cell, with twice the cubic one's area)", "note": "Back bonds broken in the cell: 2 (2 of them to the starting surface's bridging OH, NHₓ or F). Added atoms that lie beneath a neighbour, other than H on N, O or a halogen: 0. Still whole: 0 of the 6 HF. New bonds among the surface's own atoms: 1 Sr–O. Formed, and still on the surface: 5 H₂O (5 bonded to an atom of the surface).", "r²SCAN+rVV10": -1.71, "RPBE": -1.23, "rev-vdW-DF2": -1.54, "HSE06": -1.45}, {"member": "6.6 per nm², or 2 for each (1×1) cell of the unreconstructed face (a tetragonal cell, with twice the cubic one's area)", "note": "Back bonds broken in the cell: 6 (6 of them to the starting surface's bridging OH, NHₓ or F). Added atoms that lie beneath a neighbour, other than H on N, O or a halogen: 0. Still whole: 0 of the 8 HF. New bonds among the surface's own atoms: 2 Sr–O. Formed, and still on the surface: 6 H₂O (6 bonded to an atom of the surface).", "r²SCAN+rVV10": -1.67, "RPBE": -1.14, "rev-vdW-DF2": -1.49, "HSE06": -1.4}], "agreement": {"margin": 0.03, "all methods": {"on_each_member's_sign": {"agree": 5, "disagree": 0}, "on_each_pair's_order": {"agree": 7, "disagree": 0, "too_close_to_tell": 3}}, "RPBE against r²SCAN+rVV10": {"on_each_member's_sign": {"agree": 5, "disagree": 0}, "on_each_pair's_order": {"agree": 7, "disagree": 0, "too_close_to_tell": 3}, "mean_difference": 0.512, "mean_absolute_difference_as_percent_of_the_mean_size": 29.2, "mean_absolute_difference_in_changes_between_members_as_percent_of_their_mean_size": 58.5}, "rev-vdW-DF2 against r²SCAN+rVV10": {"on_each_member's_sign": {"agree": 5, "disagree": 0}, "on_each_pair's_order": {"agree": 9, "disagree": 0, "too_close_to_tell": 1}, "mean_difference": 0.176, "mean_absolute_difference_as_percent_of_the_mean_size": 10.0, "mean_absolute_difference_in_changes_between_members_as_percent_of_their_mean_size": 17.1}, "HSE06 against r²SCAN+rVV10": {"on_each_member's_sign": {"agree": 5, "disagree": 0}, "on_each_pair's_order": {"agree": 9, "disagree": 0, "too_close_to_tell": 1}, "mean_difference": 0.264, "mean_absolute_difference_as_percent_of_the_mean_size": 15.0, "mean_absolute_difference_in_changes_between_members_as_percent_of_their_mean_size": 17.1}}}, {"quantity": "the rise of the vacuum level over the slab's inside, in eV", "methods_and_checks": [{"for": ["0.8 per nm², or 1/4 for each (1×1) cell of the unreconstructed face (a tetragonal cell, with twice the cubic one's area)", "5.0 per nm², or 3/2 for each (1×1) cell of the unreconstructed face (a tetragonal cell, with twice the cubic one's area)", "6.6 per nm², or 2 for each (1×1) cell of the unreconstructed face (a tetragonal cell, with twice the cubic one's area)"], "about": "r²SCAN+rVV10, on the lowest structures that a search on learned potentials and DFT's relaxations found. A mean or a change counts from the starting surface. RPBE, rev-vdW-DF2 and HSE06 are single points on the r²SCAN+rVV10 structures and lattice, and of those only rev-vdW-DF2 has dispersion. The cell keeps the untreated lattice, so a modified layer can be strained. Energies have no zero-point, thermal or spin–orbit terms, and none is a barrier. These values haven't been checked against measurements. The starting surface is a rearranged form, which a search with nothing added found below the surface as it was first made. A rebuilt layer's shift of levels depends on the structure that its search ended in, which all the methods share. In 76 such layers a second search moved it by a mean 22% (0.24 eV) in r²SCAN+rVV10, and by up to 2 eV, with a change of sign. It moved 78 plain overlayers' shifts by a mean 4%, and seven of those by 0.05 to 0.5 eV."}, {"for": ["1.7 per nm², or 1/2 for each (1×1) cell of the unreconstructed face (a tetragonal cell, with twice the cubic one's area)", "3.3 per nm², or 1 for each (1×1) cell of the unreconstructed face (a tetragonal cell, with twice the cubic one's area)"], "about": "r²SCAN+rVV10, on the lowest structures that a search on learned potentials and DFT's relaxations found. A mean or a change counts from the starting surface. RPBE, rev-vdW-DF2 and HSE06 are single points on the r²SCAN+rVV10 structures and lattice, and of those only rev-vdW-DF2 has dispersion. The cell keeps the untreated lattice, so a modified layer can be strained. Energies have no zero-point, thermal or spin–orbit terms, and none is a barrier. These values haven't been checked against measurements. The starting surface is a rearranged form, which a search with nothing added found below the surface as it was first made."}], "members": [{"member": "0.8 per nm², or 1/4 for each (1×1) cell of the unreconstructed face (a tetragonal cell, with twice the cubic one's area)", "r²SCAN+rVV10": 0.08, "RPBE": 0.08, "rev-vdW-DF2": 0.08, "HSE06": 0.08}, {"member": "1.7 per nm², or 1/2 for each (1×1) cell of the unreconstructed face (a tetragonal cell, with twice the cubic one's area)", "r²SCAN+rVV10": 0.74, "RPBE": 0.71, "rev-vdW-DF2": 0.71, "HSE06": 0.75}, {"member": "3.3 per nm², or 1 for each (1×1) cell of the unreconstructed face (a tetragonal cell, with twice the cubic one's area)", "r²SCAN+rVV10": 0.59, "RPBE": 0.57, "rev-vdW-DF2": 0.57, "HSE06": 0.6}, {"member": "5.0 per nm², or 3/2 for each (1×1) cell of the unreconstructed face (a tetragonal cell, with twice the cubic one's area)", "r²SCAN+rVV10": 0.86, "RPBE": 0.83, "rev-vdW-DF2": 0.82, "HSE06": 0.88}, {"member": "6.6 per nm², or 2 for each (1×1) cell of the unreconstructed face (a tetragonal cell, with twice the cubic one's area)", "r²SCAN+rVV10": 1.37, "RPBE": 1.32, "rev-vdW-DF2": 1.31, "HSE06": 1.4}], "agreement": {"margin": 0.03, "all methods": {"on_each_member's_sign": {"agree": 5, "disagree": 0}, "on_each_pair's_order": {"agree": 10, "disagree": 0}}, "RPBE against r²SCAN+rVV10": {"on_each_member's_sign": {"agree": 5, "disagree": 0}, "on_each_pair's_order": {"agree": 10, "disagree": 0}, "mean_difference": -0.026, "mean_absolute_difference_as_percent_of_the_mean_size": 3.6, "mean_absolute_difference_in_changes_between_members_as_percent_of_their_mean_size": 3.9}, "rev-vdW-DF2 against r²SCAN+rVV10": {"on_each_member's_sign": {"agree": 5, "disagree": 0}, "on_each_pair's_order": {"agree": 10, "disagree": 0}, "mean_difference": -0.03, "mean_absolute_difference_as_percent_of_the_mean_size": 4.1, "mean_absolute_difference_in_changes_between_members_as_percent_of_their_mean_size": 4.9}, "HSE06 against r²SCAN+rVV10": {"on_each_member's_sign": {"agree": 5, "disagree": 0}, "on_each_pair's_order": {"agree": 10, "disagree": 0}, "mean_difference": 0.014, "mean_absolute_difference_as_percent_of_the_mean_size": 1.9, "mean_absolute_difference_in_changes_between_members_as_percent_of_their_mean_size": 2.5}}}, {"quantity": "the energy to take off H₂O(g), in eV", "methods_and_checks": ["r²SCAN+rVV10. Each value is one local removal from the lowest structure that a search found, with ligands from within 5 Å. What stays behind was only relaxed, so a value is an upper bound, and can jump by several eV between members with the atom that was within reach and how well its hole heals. All the methods share those structures, so their agreement doesn't make such a jump a trend in etching. None has been checked against a measurement. RPBE, rev-vdW-DF2 and HSE06 are single points on the r²SCAN+rVV10 structures and lattice, and of those only rev-vdW-DF2 has dispersion. The cell keeps the untreated lattice, so a modified layer can be strained. Energies have no zero-point, thermal or spin–orbit terms, and none is a barrier."], "members": [{"member": "0.8 per nm², or 1/4 for each (1×1) cell of the unreconstructed face (a tetragonal cell, with twice the cubic one's area)", "note": "Bonds cut: 2 Sr–O. It had 2 of its 2 ligands already.", "r²SCAN+rVV10": 0.97, "RPBE": 0.5, "rev-vdW-DF2": 0.86, "HSE06": 0.72}, {"member": "1.7 per nm², or 1/2 for each (1×1) cell of the unreconstructed face (a tetragonal cell, with twice the cubic one's area)", "note": "Bonds cut: 2 Sr–O and 1 O–H. It had 1 of its 2 ligands, and took 1 from other atoms.", "r²SCAN+rVV10": 1.23, "RPBE": 0.59, "rev-vdW-DF2": 1.09, "HSE06": 0.97}, {"member": "3.3 per nm², or 1 for each (1×1) cell of the unreconstructed face (a tetragonal cell, with twice the cubic one's area)", "note": "Bonds cut: 2 Sr–O. It had 2 of its 2 ligands already.", "r²SCAN+rVV10": 1.15, "RPBE": 0.57, "rev-vdW-DF2": 1.01, "HSE06": 0.85}, {"member": "5.0 per nm², or 3/2 for each (1×1) cell of the unreconstructed face (a tetragonal cell, with twice the cubic one's area)", "note": "Bonds cut: 2 Sr–O. It had 2 of its 2 ligands already.", "r²SCAN+rVV10": 0.85, "RPBE": 0.36, "rev-vdW-DF2": 0.73, "HSE06": 0.58}, {"member": "6.6 per nm², or 2 for each (1×1) cell of the unreconstructed face (a tetragonal cell, with twice the cubic one's area)", "note": "Bonds cut: 1 Sr–O. It had 2 of its 2 ligands already.", "r²SCAN+rVV10": 0.96, "RPBE": 0.27, "rev-vdW-DF2": 0.79, "HSE06": 0.61}], "agreement": {"margin": 0.03, "all methods": {"on_each_member's_sign": {"agree": 5, "disagree": 0}, "on_each_pair's_order": {"agree": 7, "disagree": 1, "too_close_to_tell": 2}}, "RPBE against r²SCAN+rVV10": {"on_each_member's_sign": {"agree": 5, "disagree": 0}, "on_each_pair's_order": {"agree": 7, "disagree": 1, "too_close_to_tell": 2}, "mean_difference": -0.574, "mean_absolute_difference_as_percent_of_the_mean_size": 55.6, "mean_absolute_difference_in_changes_between_members_as_percent_of_their_mean_size": 62.1}, "rev-vdW-DF2 against r²SCAN+rVV10": {"on_each_member's_sign": {"agree": 5, "disagree": 0}, "on_each_pair's_order": {"agree": 9, "disagree": 0, "too_close_to_tell": 1}, "mean_difference": -0.136, "mean_absolute_difference_as_percent_of_the_mean_size": 13.2, "mean_absolute_difference_in_changes_between_members_as_percent_of_their_mean_size": 14.7}, "HSE06 against r²SCAN+rVV10": {"on_each_member's_sign": {"agree": 5, "disagree": 0}, "on_each_pair's_order": {"agree": 8, "disagree": 0, "too_close_to_tell": 2}, "mean_difference": -0.286, "mean_absolute_difference_as_percent_of_the_mean_size": 27.7, "mean_absolute_difference_in_changes_between_members_as_percent_of_their_mean_size": 25.3}}}, {"quantity": "the energy to take off SrF₂(g), in eV", "methods_and_checks": ["r²SCAN+rVV10. Each value is one local removal from the lowest structure that a search found, with ligands from within 5 Å. What stays behind was only relaxed, so a value is an upper bound, and can jump by several eV between members with the atom that was within reach and how well its hole heals. All the methods share those structures, so their agreement doesn't make such a jump a trend in etching. None has been checked against a measurement. RPBE, rev-vdW-DF2 and HSE06 are single points on the r²SCAN+rVV10 structures and lattice, and of those only rev-vdW-DF2 has dispersion. The cell keeps the untreated lattice, so a modified layer can be strained. Energies have no zero-point, thermal or spin–orbit terms, and none is a barrier."], "members": [{"member": "1.7 per nm², or 1/2 for each (1×1) cell of the unreconstructed face (a tetragonal cell, with twice the cubic one's area)", "note": "Bonds cut: 6 Sr–O and 4 Sr–F. It had none of its 2 ligands, and took 2 from other atoms.", "r²SCAN+rVV10": 4.67, "RPBE": 2.9, "rev-vdW-DF2": 4.19, "HSE06": 3.82}, {"member": "3.3 per nm², or 1 for each (1×1) cell of the unreconstructed face (a tetragonal cell, with twice the cubic one's area)", "note": "Bonds cut: 6 Sr–O and 2 Sr–F. It had 2 of its 2 ligands already.", "r²SCAN+rVV10": 4.72, "RPBE": 2.87, "rev-vdW-DF2": 4.17, "HSE06": 3.77}, {"member": "5.0 per nm², or 3/2 for each (1×1) cell of the unreconstructed face (a tetragonal cell, with twice the cubic one's area)", "note": "Bonds cut: 3 Sr–F and 5 Sr–O. It had 2 of its 2 ligands already.", "r²SCAN+rVV10": 4.83, "RPBE": 2.48, "rev-vdW-DF2": 4.15, "HSE06": 3.61}, {"member": "6.6 per nm², or 2 for each (1×1) cell of the unreconstructed face (a tetragonal cell, with twice the cubic one's area)", "note": "Bonds cut: 2 Sr–O and 4 Sr–F. It had 2 of its 2 ligands already.", "r²SCAN+rVV10": 4.72, "RPBE": 2.64, "rev-vdW-DF2": 4.13, "HSE06": 3.71}], "agreement": {"margin": 0.03, "all methods": {"on_each_member's_sign": {"agree": 4, "disagree": 0}, "on_each_pair's_order": {"agree": 0, "disagree": 5, "too_close_to_tell": 1}}, "RPBE against r²SCAN+rVV10": {"on_each_member's_sign": {"agree": 4, "disagree": 0}, "on_each_pair's_order": {"agree": 0, "disagree": 4, "too_close_to_tell": 2}, "mean_difference": -2.01, "mean_absolute_difference_as_percent_of_the_mean_size": 42.5, "mean_absolute_difference_in_changes_between_members_as_percent_of_their_mean_size": 410.4}, "rev-vdW-DF2 against r²SCAN+rVV10": {"on_each_member's_sign": {"agree": 4, "disagree": 0}, "on_each_pair's_order": {"agree": 0, "disagree": 2, "too_close_to_tell": 4}, "mean_difference": -0.575, "mean_absolute_difference_as_percent_of_the_mean_size": 12.1, "mean_absolute_difference_in_changes_between_members_as_percent_of_their_mean_size": 133.3}, "HSE06 against r²SCAN+rVV10": {"on_each_member's_sign": {"agree": 4, "disagree": 0}, "on_each_pair's_order": {"agree": 0, "disagree": 5, "too_close_to_tell": 1}, "mean_difference": -1.01, "mean_absolute_difference_as_percent_of_the_mean_size": 21.3, "mean_absolute_difference_in_changes_between_members_as_percent_of_their_mean_size": 243.7}}}]}